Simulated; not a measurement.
{"property": "local vibrational modes of a defect", "host": "monoclinic HfO₂", "formula": "HfO2", "defect": "La on a site of Hf paired with an interstitial H", "symbol": "La_Hf–H_i", "charge": "0", "space_group_of_the_host": "P2_1/c", "series": ["Local modes of an interstitial H paired with another defect, in monoclinic HfO₂", "Local modes of La_Hf–H_i in monoclinic HfO₂, by charge", "Local modes of La_Hf–H_i(0) across hosts"], "method": "Every value is calculated by DFT, and not measured, in the plane-wave PAW program VASP 6.6.1, and is in the meta-GGA r²SCAN unless it's under another method's name. The cell has 96 sites, on the lattice of r²SCAN in our DFT code, with one mean-value k-point, a cutoff of 500 eV and the PAW files H_GW, Hf_sv_GW, La_GW and O_GW_new. Each run began with a rough one in PBEsol. The form and spin that it starts from were the lowest at this charge in HSE06, in a search of many sites, shapes and spins in our DFT code, on an earlier build, in which this charge is stable for some Fermi levels. That leaves out states whose carrier spreads into the host's bands. Such a search misses a lower form in about 4% of cases. r²SCAN relaxed that start, and moved the light atom (H#1) by ±0.02 Å along three axes. The other force constants began as the perfect supercell's in r²SCAN, with guessed springs for new bonds. Those that a local mode needs were then calculated, by further moves along it, until at least 95% of it lay along calculated moves. That analysis is by our own code. To compare methods, the screened hybrid HSE06 and the GGAs PBEsol and RPBE were each set to relax the defect in that cell, and to move it there along the highest of those modes, up to three (only the highest of a degenerate set), allowing for a small change in their shape. All keep that one lattice. Each method's own would change its values. A stretch's anharmonic levels solve Schrödinger's equation on r²SCAN's curve along that mode alone. That leaves out its coupling to bends, rotation and the neighbours' own motion, which matters most for H between two atoms or in a strong hydrogen bond. There is no dispersion term, spin–orbit coupling, temperature or zero-point expansion of the lattice.", "lab_check": "For modes of H, r²SCAN passed a check against 43 measured lines, mostly stretches, in Si, Ge, III–V and II–VI compounds and oxides. Taking the anharmonic fundamental where one is given, it was 3.3% off on average and 12% at worst, and its changes between defects in one host were 15% off, with the right sign in all 61 that were over 3%. Ten of those stretches have only a harmonic value, which was 5% too high on average. With the same anharmonic shifts, HSE06 was about 4% off (mostly too high), PBEsol 6% (mostly too low) and RPBE 3%. Over both H and heavier atoms, 45 isotope shifts were 4.6% off. Most of the measured lines were read in abstracts, reviews and tables, and no mode in a gap of the host's bands was among them.", "known_error": "In 95 defects in oxides, nitrides and other crystals with wide gaps, a cell of about twice this size changed local modes by 0.5% on average and 2.6% at most, but for one that relaxed otherwise. A 2×2×2 k-mesh changed those of about 120 defects by 0.2% on average and 3% at most. Harder PAW files at 950 eV changed 115 defects' modes by 0.5% on average and 7% at most. Moving every atom changed three defects' by at most 0.2%. A mode near a band's edge can count as local in one cell and not in another, and one can be missed if it's weakly localised, above all in a gap, or if it lies mostly on a displaced neighbour. Under 1,000 cm⁻¹ HSE06's values, which come from its forces, are now and then rough. ", "definitions": "A local mode here lies outside the perfect crystal's phonon bands (over 1% above their top, or in a gap and 2.5% clear of them), and has at least 30% of its kinetic energy on the light atoms and their neighbours. The defect's other atoms may have modes of their own, which are given apart, and only where they were calculated and lie over 2% above the bands. The point group is that of the atoms within about 3 Å of the defect, to 0.05 Å. Modes that it makes degenerate are given as one, at their mean, since the cell's shape and its k-points can split them, and can lower the point group too. Wavenumbers are harmonic unless they're called anharmonic, and are for each element's commonest isotope. Whether a mode shows in infrared absorption or Raman scattering isn't calculated. A light atom's force constants and own wavenumbers are with every other atom held, along its three principal axes, and aren't lines of a spectrum. Its quartiles are those of the wavenumbers among which its kinetic energy along that axis is shared once all atoms move. Inside the host's bands these are rough, since they rest mostly on the perfect crystal's force constants, and are no sharp lines. A small v is a vacancy.", "structure_in_r²SCAN": {"shape": "One La lies on a 7-fold site of Hf, with 7 O at 2.23 to 2.51 Å and 1 H at 2.81 Å. One H lies between the sites, with 1 O at 0.98 Å. Those two atoms are 2.81 Å apart.", "point_group": "C1", "atoms_Å": {"H#1": "0.000 0.000 0.000", "O#2": "0.365 -0.793 -0.440", "Hf#3": "2.315 0.202 -0.479", "La#4": "-0.290 -0.206 -2.789", "O#5": "0.933 1.629 0.194"}, "largest_force_left_eV/Å": 0.009}, "electrons_in_r²SCAN": {"net_spin_μB": 0, "least_gap_within_one_spin_at_the_k_point_eV": 4.77, "energies_of_other_net_spins_above_it_unrelaxed_eV": {"2 μB": 4.79}}, "top_of_the_host's_phonon_bands_in_r²SCAN": "820 cm⁻¹, from the force constants of a perfect cell of 144 sites. Those lack the long-range field of the longest longitudinal optical waves, which may lie higher, or in a gap. Without that field a gap among the optical bands can also close, and a mode in it then isn't listed.", "local_modes": [{"r²SCAN_wavenumber_cm⁻¹": 3505, "degeneracy": 1, "lies": "327% above the host's phonon bands", "motion": "It mainly stretches O#2–H#1.", "shares_of_its_kinetic_energy": {"H#1": 0.94, "O#2": 0.06}, "moves_for_a_longest_of_1": {"H#1": "-0.41 0.79 0.46", "O#2": "0.02 -0.05 -0.03"}, "changes_of_bonds_with_those_moves": {"H#1–O#2": 1.06, "H#1–Hf#3": 0.43, "H#1–La#4": 0.47}, "isotopes_in_r²SCAN": [{"change": "D in place of H at H#1", "wavenumber_cm⁻¹": 2549, "shift_cm⁻¹": -956.1, "ratio_of_H's_to_D's": 1.375}, {"change": "¹⁸O in place of ¹⁶O at O#2", "wavenumber_cm⁻¹": 3494, "shift_cm⁻¹": -11.0}], "anharmonic_in_r²SCAN": {"fundamental_cm⁻¹": 3307, "change_from_the_harmonic_%": -5.6, "first_overtone_cm⁻¹": 6408, "fundamental_with_D_cm⁻¹": 2445, "ratio_of_H's_to_D's": 1.353, "change_in_O#2–H#1_in_Å_and_energy_in_eV": ["-0.256 2.889", "-0.128 0.490", "0.000 0.000", "0.128 0.260", "0.256 0.782", "0.384 1.339", "0.512 1.836"], "notes": ["Of the terms that are left out, the neighbours' giving way to its mean pull would by itself lower it by roughly 2%."]}, "by_method_cm⁻¹": {"r²SCAN": 3505, "HSE06": 3622, "PBEsol": 3272, "RPBE": 3450}, "methods'_range_as_%_of_their_mean": 10.1}, {"r²SCAN_wavenumber_cm⁻¹": 948, "degeneracy": 1, "lies": "16% above the host's phonon bands", "motion": "H#1 moves across its bond to O#2: a bend, or wag.", "shares_of_its_kinetic_energy": {"H#1": 0.88, "O#2": 0.06}, "moves_for_a_longest_of_1": {"H#1": "-0.81 -0.53 0.24", "O#2": "0.04 0.05 -0.01"}, "changes_of_bonds_with_those_moves": {"H#1–Hf#3": 0.89, "H#1–La#4": 0.11}, "isotopes_in_r²SCAN": [{"change": "D in place of H at H#1", "no_value": "It then mixes with other modes, or no longer counts as local."}, {"change": "¹⁸O in place of ¹⁶O at O#2", "wavenumber_cm⁻¹": 945, "shift_cm⁻¹": -3.2}], "by_method_cm⁻¹": {"r²SCAN": 948, "HSE06": 1001, "PBEsol": 921, "RPBE": 904}, "methods'_range_as_%_of_their_mean": 10.2}], "light_atoms_in_r²SCAN": [{"atom": "H#1", "neighbours_Å": {"O#2": 0.977, "Hf#3": 2.373, "La#4": 2.812}, "nearest_N_O_or_F_that_it_faces": "O#5, at 1.89 Å from it and 2.57 Å from O#2, with an angle of 124° at the H", "principal_axes": [{"axis": "-0.41 0.79 0.46", "force_constant_eV/Å²": 43.0, "own_wavenumber_cm⁻¹": 3405, "quartiles_cm⁻¹": [3500, 3500, 3500]}, {"axis": "0.80 0.55 -0.22", "force_constant_eV/Å²": 3.09, "own_wavenumber_cm⁻¹": 914, "quartiles_cm⁻¹": [950, 950, 950]}, {"axis": "0.43 -0.28 0.86", "force_constant_eV/Å²": 1.61, "own_wavenumber_cm⁻¹": 659, "quartiles_cm⁻¹": [650, 670, 690]}], "harmonic_zero_point_energy_saved_by_D_meV": 88}], "bonds_by_method_Å": {"H#1–O#2": {"r²SCAN": 0.977, "HSE06": 0.974, "PBEsol": 0.997, "RPBE": 0.982}, "H#1···O#5": {"r²SCAN": 1.887, "HSE06": 1.875, "PBEsol": 1.825, "RPBE": 1.904}}, "host_crystal": {"primitive_cell_Å": ["5.1136 0.0000 -0.0068", "0.0000 5.1816 0.0000", "-0.8647 0.0000 5.2237"], "supercell_matrices": {"96 sites": [[0, 0, -2], [2, 0, 1], [-1, -2, 0]]}}, "run_times": ["r²SCAN relaxation, force constants and local modes, in VASP, in the small cell (97 atoms): 3,985 s on 16 vCPUs (AMD EPYC).", "another method's or cell's relaxation and displacements, in VASP, with no result as it passed its time limit: 43,204 s on 32 vCPUs (AMD EPYC).", "HSE06 relaxation and displacements, in VASP, in the small cell, begun again by direct minimisation as density mixing had failed (97 atoms): 39,096 s on 60 vCPUs (AMD EPYC).", "PBEsol relaxation and displacements, in VASP, in the small cell (97 atoms): 606 s on 16 vCPUs (Intel Xeon).", "RPBE relaxation and displacements, in VASP, in the small cell (97 atoms): 1,154 s on 16 vCPUs (AMD EPYC).", "r²SCAN single point at another spin, in VASP, in the small cell (97 atoms): 255 s on 32 vCPUs (Intel Xeon)."]}